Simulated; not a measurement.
{"material": "Pbam PbZrO₃(001) on Amm2 BaTiO₃(010)", "family": "junctions of semiconductors and insulators", "design": {"substrate": "BaTiO3 Amm2", "film": "PbZrO3", "fit": 1}, "method": "One abrupt interface between two stoichiometric slabs in vacuum, at 0 K, with the film strained to the substrate. Indices are on the axes of each space group's standard setting. Each crystal was relaxed beforehand in r²SCAN+rVV10 in VASP. The learned potential PET-MAD ranked its faces and endings, and with D3 chose the arrangement, and but for magnetic metals and some other magnets set the film's thinning and inner displacements and each slab's far face, which DFT holds as they are. r²SCAN+rVV10 in our DFT code (PAW, 480 eV, dipole correction) relaxed up to 6 Å on each side of the interface, and the same atoms of each slab alone, for up to three pairs of endings. The values are those of the pair with the highest work of separation less the cost of its two cuts, which is the potential's less what the bare slabs gain in DFT. Band edges are those of the unstrained bulk crystals in HSE06, plus any spin–orbit shift from r²SCAN in VASP, lined up by the atoms' potentials in each slab's middle, and followed to the interface along any field there.", "check_against_measurements": {"summary": "The valence offsets were compared with published measurements on 103 pairs, whatever face was measured, and the conduction offsets on 40, many of them derived from measured gaps. They were 0.91 and 0.93 eV off (root mean square). Half of the valence offsets were within 0.38 eV, but 19 missed by over 1 eV, and the worst by 3.9 eV. Sorted afterwards, those with a face that is said to be made neutral by a partly filled plane, or with a warning of a field, did no better than predicting no change, and those with a gap of over 6 eV were about 1.2 eV off. The work and the dipole are unchecked. About a fifth of the library was added after this comparison: most of its magnets, ordered alloys and semimetals, every crystal of over 24 atoms, and those with Pr, Nd or a noble gas.", "properties": {"valence offset": {"bar": "missed, with a mean error in a change of 0.92 eV, against a bar of 0.35 and 1.76 for predicting no change", "least_change_taken_as_resolved": "0.95 eV"}, "conduction offset": {"bar": "missed, with a mean error in a change of 0.70 eV, against a bar of 0.35 and 1.42 for predicting no change", "least_change_taken_as_resolved": "0.95 eV"}}}, "warnings": ["Only those faces of PbZrO₃ that have small cells were tried, so it may have one of lower energy.", "Nothing tests how far the two crystals would react in time, or whether this interface could be grown. Other faces, endings or oxygen contents can give very different values."], "caution": "Some of these results are doubtful; see the notes after them.", "substrate": {"formula": "BaTiO3", "space_group": "Amm2", "lattice_lengths_A": [3.972, 5.668, 5.683], "face": "(010)", "cells_in_the_ending": 1, "outer_planes_before_relaxing": "O, BaTiO at 1.4 Å, O₂ at 2.8 Å (the cut goes through a plane of O₂, and leaves it partly filled, with O)", "on_the_relaxed_bare_face": "each element's outermost atom lies at a depth of 0.0 Å for O, 1.1 Å for Ba and 1.2 Å for Ti", "hse06_gap_eV": 3.52, "r2scan_rvv10_gap_without_spin_orbit_coupling_eV": 2.44, "spin_orbit_coupling_included": true, "bare_ionisation_energy_eV": 6.99, "bare_electron_affinity_eV": 3.47}, "film": {"formula": "PbZrO3", "space_group": "Pbam", "lattice_lengths_A": [5.88, 11.804, 8.193], "face": "(001)", "cells_in_the_ending": 1, "outer_planes_before_relaxing": "O₄, Zr₄O₄ at 0.5 Å, Pb₄O₄ at 2.4 Å", "on_the_relaxed_bare_face": "each element's outermost atom lies at a depth of 0.0 Å for O, 0.5 Å for Zr and 2.4 Å for Pb", "note": "The lattice lengths are the unstrained crystal's, and the bare levels the strained film's.", "hse06_gap_eV": 3.53, "r2scan_rvv10_gap_without_spin_orbit_coupling_eV": 3.12, "spin_orbit_coupling_included": true, "bare_ionisation_energy_eV": 5.91, "bare_electron_affinity_eV": 2.38}, "fit": "1 cell of PbZrO₃(001) on 3 of BaTiO₃(010), with [100] along [001], in 67.7 Å² and 225 atoms; the film is strained by +0.9% and −3.4% in the plane and +0.9% along its normal", "values": {"valence_offset_eV": 1.91, "conduction_offset_eV": 1.93, "work_of_separation_J_per_m2": 1.21, "shortest_distance_across_A": 2.1, "interface_dipole_eV": 0.84, "alignment": "staggered (type II), with the lower conduction edge in BaTiO₃ and the higher valence edge in PbZrO₃"}, "standard_errors": {"work_of_separation_J_per_m2": 0.01, "valence_offset_eV": 0.02, "conduction_offset_eV": 0.02, "interface_dipole_eV": 0.05}, "definitions": {"valence_offset_eV": "The film's valence edge less the substrate's.", "conduction_offset_eV": "The film's conduction edge less the substrate's.", "work_of_separation_J_per_m2": "The energy to part the interface into two relaxed slabs, with the film still strained.", "shortest_distance_across_A": "The shortest distance between an atom of the substrate and one of the film.", "interface_dipole_eV": "How far joining raises the film's levels against the substrate's, from where a common vacuum level puts them.", "standard_errors": "Rough allowances for tied endings, a field in a slab, charge in r²SCAN's bands or a semimetal's gap on the k-mesh. They aren't statistical, and leave out the method's own error."}, "search": ["the learned potential PET-MAD, with D3's dispersion, relaxed 30 placings of 3 pairs of endings, and has a work of separation of 1.34 J/m² for this one", "BaTiO₃ ends, before relaxing and in one cell of its face, in O, BaTiO at 1.4 Å, O₂ at 2.8 Å (the cut goes through a plane of O₂, and leaves it partly filled, with O)", "PbZrO₃ ends, before relaxing and in one cell of its face, in O₄, Zr₄O₄ at 0.5 Å, Pb₄O₄ at 2.4 Å"], "other_endings": ["in the same DFT with PbZrO₃ ending in Zr₄O₄, O₄ at 0.5 Å, Pb₄O₄ at 2.3 Å, which ranks 0.02 J/m² behind: valence offset +1.87 eV, conduction offset +1.89 eV, dipole +0.73 eV and work of separation 1.20 J/m², with a bare ionisation energy of 5.85 eV for PbZrO₃ and Zr–O nearest across (its joined cell's furthest atom, of O, moved 2.62 Å; less sure, for a rearranged joined cell)", "in the same DFT with PbZrO₃ ending in Pb₄O₄, Zr₄O₄ at 1.9 Å, O₄ at 2.3 Å, which ranks 0.77 J/m² behind: valence offset +1.58 eV, conduction offset +1.59 eV, dipole −0.10 eV and work of separation 0.44 J/m², with a bare ionisation energy of 5.31 eV for PbZrO₃ and Pb–O nearest across (its joined cell's furthest atom, of Ba, moved 0.60 Å)", "another pair of endings ties with the first, in this ranking or in the potential's alone, so its values could have come first"], "bonding": "shortest distance across 2.10 Å (Zr–O, the film's atom first); contacts within 1.17 times their covalent radii and 0.7 Å of both atoms' shortest: Zr–O 4.4 per nm² at 2.10–2.23 Å, O–Ba 4.4 per nm² at 2.64–2.80 Å", "structure": {"cell_A": [[0.0, 5.683, 0.0], [-11.915, 0.0, 0.0], [0.0, 0.0, 57.6]], "symbols": "O Ba Ti O O O Ba Ti O O O Ba Ti O O O Ba Ti O O O Ba Ti O O O Ba Ti O O O Ba Ti O O O Ba Ti O O O Ba Ti O O O Ba Ti O O O Ba Ti O O O Ba Ti O O O Ba Ti O O O Ba Ti O O O Ba Ti O O O Ba Ti O O O Ba Ti O O O Ba Ti O O O Ba Ti O O O Ba Ti O O O Ba Ti O O Pb Pb Pb Pb O O O O O O O O Zr Zr Zr Zr O O O O Pb Pb Pb Pb O O O O O O O O Zr Zr Zr Zr O O O O Pb Pb Pb Pb O O O O O O O O Zr Zr Zr Zr O O O O Pb Pb Pb Pb O O O O O O O O Zr Zr Zr Zr O O O O Pb Pb Pb Pb O O O O O O O O Zr Zr Zr Zr O O O O Pb Pb Pb Pb O O O O O O O O Zr Zr Zr Zr O O O O", "substrate_atoms": 105, "positions_from_the_learned_potential_A": [[-5.96, 1.42, 6.53], [-7.94, 0.01, 7.59], [-5.95, 2.63, 7.78], [-7.95, 3.01, 7.69], [-5.96, 1.51, 9.2], [-5.96, 4.43, 9.08], [-7.94, 2.85, 10.58], [-5.95, 5.6, 10.52], [-7.95, 0.06, 10.53], [-5.96, 4.35, 11.94], [-5.96, 1.51, 11.99], [-7.94, 0.01, 13.38], [-5.96, 2.78, 13.38], [-7.94, 2.92, 13.38], [-5.96, 1.51, 14.77], [-5.96, 4.35, 14.82], [-7.94, 2.85, 16.21], [-5.96, 5.62, 16.21], [-7.94, 0.08, 16.21], [-5.96, 4.35, 17.61], [-5.96, 1.51, 17.65], [-7.94, 0.01, 19.05], [-5.96, 2.78, 19.05], [-7.94, 2.92, 19.05], [-5.96, 1.53, 20.44], [-5.98, 4.35, 20.57], [-7.88, 2.87, 21.82], [-5.84, 5.62, 21.96], [-8.0, 0.09, 21.93], [-5.97, 4.43, 23.43], [-5.9, 1.53, 23.28], [-8.0, 0.01, 24.89], [-5.92, 2.73, 24.62], [-7.98, 2.94, 24.54], [-6.23, 1.61, 26.01], [-1.99, 1.42, 6.53], [-3.97, 0.01, 7.59], [-1.98, 2.63, 7.78], [-3.98, 3.01, 7.69], [-1.99, 1.51, 9.2], [-1.99, 4.43, 9.08], [-3.97, 2.85, 10.58], [-1.98, 5.6, 10.52], [-3.97, 0.06, 10.53], [-1.99, 4.35, 11.94], [-1.99, 1.51, 11.99], [-3.97, 0.01, 13.38], [-1.99, 2.78, 13.38], [-3.97, 2.92, 13.38], [-1.99, 1.51, 14.77], [-1.99, 4.35, 14.82], [-3.97, 2.85, 16.21], [-1.99, 5.62, 16.21], [-3.97, 0.08, 16.21], [-1.99, 4.35, 17.61], [-1.99, 1.51, 17.65], [-3.97, 0.01, 19.05], [-1.99, 2.78, 19.05], [-3.97, 2.92, 19.05], [-1.99, 1.52, 20.44], [-1.99, 4.34, 20.57], [-3.96, 2.86, 21.86], [-1.95, 5.61, 21.96], [-4.01, 0.06, 21.88], [-2.06, 4.45, 23.44], [-2.09, 1.53, 23.27], [-3.93, 0.19, 25.39], [-1.89, 2.73, 24.59], [-4.04, 3.01, 24.91], [-1.7, 1.6, 25.99], [-9.93, 1.42, 6.53], [-11.91, 0.01, 7.59], [-9.92, 2.63, 7.78], [-0.0, 3.01, 7.69], [-9.93, 1.51, 9.2], [-9.93, 4.43, 9.08], [-11.91, 2.85, 10.58], [-9.92, 5.6, 10.52], [-0.0, 0.06, 10.53], [-9.93, 4.35, 11.94], [-9.93, 1.51, 11.99], [0.0, 0.01, 13.38], [-9.93, 2.78, 13.38], [0.0, 2.92, 13.38], [-9.93, 1.51, 14.77], [-9.93, 4.35, 14.82], [0.0, 2.85, 16.21], [-9.93, 5.62, 16.21], [0.0, 0.08, 16.21], [-9.93, 4.35, 17.61], [-9.93, 1.51, 17.65], [0.0, 0.01, 19.05], [-9.93, 2.78, 19.05], [0.0, 2.92, 19.05], [-9.94, 1.51, 20.49], [-9.94, 4.38, 20.47], [-0.01, 2.85, 21.81], [-9.85, 0.03, 21.83], [-0.06, 0.07, 21.95], [-9.94, 4.26, 23.15], [-9.96, 1.33, 23.48], [-11.88, 5.66, 24.82], [-9.86, 3.0, 24.43], [-0.05, 2.95, 24.48], [-10.02, 4.1, 25.88], [-6.83, 3.37, 51.06], [-10.21, 1.39, 50.75], [-4.08, 0.53, 51.07], [-0.7, 4.23, 50.75], [-10.41, 3.72, 50.76], [-6.18, 1.27, 50.6], [-0.51, 0.88, 50.76], [-4.74, 4.11, 50.6], [-8.09, 2.83, 49.17], [-2.82, 5.67, 49.17], [-2.25, 2.8, 48.92], [-8.66, 5.64, 48.92], [-1.07, 1.14, 48.77], [-3.98, 3.91, 48.65], [-6.93, 1.07, 48.65], [-9.84, 3.99, 48.78], [-11.05, 2.08, 48.64], [-5.4, 2.54, 48.13], [-5.51, 5.38, 48.13], [-11.78, 4.92, 48.64], [-6.89, 3.77, 46.65], [-9.97, 1.24, 46.64], [-4.03, 0.93, 46.64], [-0.95, 4.08, 46.64], [-9.67, 3.66, 46.7], [-7.42, 1.36, 46.62], [-1.25, 0.81, 46.71], [-3.5, 4.21, 46.62], [-5.62, 2.71, 44.87], [-11.25, 2.3, 44.86], [-11.58, 5.13, 44.85], [-5.3, 5.55, 44.86], [-3.98, 3.89, 44.58], [-0.98, 1.12, 44.58], [-9.92, 3.97, 44.58], [-6.95, 1.05, 44.58], [-2.48, 2.51, 44.41], [-8.44, 5.35, 44.39], [-8.44, 2.51, 44.17], [-2.48, 5.35, 44.17], [-6.97, 3.69, 42.52], [-9.89, 1.32, 42.52], [-3.91, 0.86, 42.52], [-1.04, 4.15, 42.53], [-10.33, 3.79, 42.52], [-6.55, 1.22, 42.52], [-0.62, 0.98, 42.52], [-4.35, 4.03, 42.52], [-8.44, 2.5, 40.88], [-2.48, 5.35, 40.87], [-2.48, 2.5, 40.63], [-8.44, 5.35, 40.65], [-0.98, 1.12, 40.46], [-3.98, 3.89, 40.46], [-6.95, 1.05, 40.46], [-9.93, 3.97, 40.46], [-11.25, 2.3, 40.18], [-5.62, 2.71, 40.18], [-5.3, 5.55, 40.19], [-11.58, 5.14, 40.19], [-6.89, 3.73, 38.39], [-9.97, 1.29, 38.39], [-3.98, 0.9, 38.39], [-0.97, 4.11, 38.39], [-9.55, 3.66, 38.39], [-7.33, 1.36, 38.39], [-1.36, 0.79, 38.39], [-3.6, 4.21, 38.39], [-5.62, 2.71, 36.6], [-11.25, 2.3, 36.6], [-11.58, 5.13, 36.58], [-5.3, 5.55, 36.59], [-3.98, 3.89, 36.32], [-0.98, 1.12, 36.32], [-9.92, 3.97, 36.32], [-6.95, 1.05, 36.32], [-2.48, 2.51, 36.15], [-8.44, 5.35, 36.12], [-8.44, 2.51, 35.9], [-2.48, 5.35, 35.9], [-6.97, 3.69, 34.25], [-9.89, 1.32, 34.26], [-3.91, 0.86, 34.25], [-1.04, 4.15, 34.26], [-10.33, 3.79, 34.26], [-6.55, 1.22, 34.25], [-0.62, 0.98, 34.25], [-4.35, 4.03, 34.25], [-8.44, 2.5, 32.61], [-2.48, 5.35, 32.61], [-2.56, 2.43, 32.2], [-8.43, 5.32, 32.44], [-0.92, 1.09, 32.15], [-4.0, 3.94, 32.22], [-6.96, 1.02, 32.18], [-9.92, 3.94, 32.16], [-11.27, 2.31, 31.92], [-5.64, 2.73, 31.87], [-5.29, 5.58, 32.11], [-11.62, 5.1, 32.01], [-6.95, 3.67, 30.02], [-9.88, 1.2, 29.6], [-3.83, 1.15, 30.34], [-0.64, 4.04, 29.99], [-9.81, 3.91, 30.06], [-7.16, 1.12, 30.1], [-1.3, 0.73, 30.09], [-3.68, 4.37, 30.17], [-5.47, 2.62, 28.57], [-11.41, 2.41, 28.13], [-11.46, 5.32, 28.16], [-5.34, 5.32, 27.72], [-3.86, 3.94, 28.29], [-1.13, 1.08, 28.03], [-9.84, 3.97, 27.93], [-6.78, 1.08, 28.05], [-2.68, 2.32, 28.4], [-8.38, 5.44, 27.73], [-8.41, 2.49, 28.06], [-2.4, 5.11, 27.45]], "relaxed_positions_A": [[-5.96, 1.42, 6.53], [-7.94, 0.01, 7.59], [-5.95, 2.63, 7.78], [-7.95, 3.01, 7.69], [-5.96, 1.51, 9.2], [-5.96, 4.43, 9.08], [-7.94, 2.85, 10.58], [-5.95, 5.6, 10.52], [-7.95, 0.06, 10.53], [-5.96, 4.35, 11.94], [-5.96, 1.51, 11.99], [-7.94, 0.01, 13.38], [-5.96, 2.78, 13.38], [-7.94, 2.92, 13.38], [-5.96, 1.51, 14.77], [-5.96, 4.35, 14.82], [-7.94, 2.85, 16.21], [-5.96, 5.62, 16.21], [-7.94, 0.08, 16.21], [-5.96, 4.35, 17.61], [-5.96, 1.51, 17.65], [-7.94, 0.01, 19.05], [-5.96, 2.78, 19.05], [-7.94, 2.92, 19.05], [-5.96, 1.52, 20.42], [-5.97, 4.35, 20.54], [-7.9, 2.86, 21.82], [-5.85, 5.61, 21.96], [-7.99, 0.08, 21.89], [-5.96, 4.43, 23.41], [-5.92, 1.52, 23.25], [-8.0, -0.02, 24.91], [-5.98, 2.7, 24.6], [-7.96, 2.92, 24.53], [-6.2, 1.58, 25.98], [-1.99, 1.42, 6.53], [-3.97, 0.01, 7.59], [-1.98, 2.63, 7.78], [-3.98, 3.01, 7.69], [-1.99, 1.51, 9.2], [-1.99, 4.43, 9.08], [-3.97, 2.85, 10.58], [-1.98, 5.6, 10.52], [-3.97, 0.06, 10.53], [-1.99, 4.35, 11.94], [-1.99, 1.51, 11.99], [-3.97, 0.01, 13.38], [-1.99, 2.78, 13.38], [-3.97, 2.92, 13.38], [-1.99, 1.51, 14.77], [-1.99, 4.35, 14.82], [-3.97, 2.85, 16.21], [-1.99, 5.62, 16.21], [-3.97, 0.08, 16.21], [-1.99, 4.35, 17.61], [-1.99, 1.51, 17.65], [-3.97, 0.01, 19.05], [-1.99, 2.78, 19.05], [-3.97, 2.92, 19.05], [-2.0, 1.52, 20.42], [-1.99, 4.34, 20.54], [-3.96, 2.86, 21.87], [-1.95, 5.61, 21.95], [-4.0, 0.06, 21.85], [-2.02, 4.43, 23.41], [-2.08, 1.52, 23.25], [-3.94, 0.17, 25.42], [-1.97, 2.71, 24.6], [-3.99, 2.98, 24.85], [-1.69, 1.6, 25.96], [-9.93, 1.42, 6.53], [-11.91, 0.01, 7.59], [-9.92, 2.63, 7.78], [-0.0, 3.01, 7.69], [-9.93, 1.51, 9.2], [-9.93, 4.43, 9.08], [-11.91, 2.85, 10.58], [-9.92, 5.6, 10.52], [-0.0, 0.06, 10.53], [-9.93, 4.35, 11.94], [-9.93, 1.51, 11.99], [0.0, 0.01, 13.38], [-9.93, 2.78, 13.38], [0.0, 2.92, 13.38], [-9.93, 1.51, 14.77], [-9.93, 4.35, 14.82], [0.0, 2.85, 16.21], [-9.93, 5.62, 16.21], [0.0, 0.08, 16.21], [-9.93, 4.35, 17.61], [-9.93, 1.51, 17.65], [0.0, 0.01, 19.05], [-9.93, 2.78, 19.05], [0.0, 2.92, 19.05], [-9.94, 1.51, 20.48], [-9.94, 4.37, 20.45], [-0.03, 2.85, 21.81], [-9.85, 0.02, 21.85], [-0.06, 0.07, 21.92], [-9.94, 4.24, 23.13], [-9.94, 1.29, 23.45], [-11.9, 5.64, 24.84], [-9.94, 2.99, 24.44], [-0.01, 2.92, 24.48], [-10.0, 4.11, 25.85], [-6.8, 3.36, 51.04], [-10.18, 1.38, 50.73], [-4.05, 0.51, 51.05], [-0.67, 4.22, 50.73], [-10.38, 3.71, 50.74], [-6.14, 1.25, 50.59], [-0.48, 0.87, 50.74], [-4.71, 4.1, 50.59], [-8.06, 2.81, 49.15], [-2.79, 5.65, 49.15], [-2.22, 2.79, 48.9], [-8.63, 5.63, 48.9], [-1.04, 1.13, 48.76], [-3.95, 3.9, 48.63], [-6.9, 1.06, 48.63], [-9.81, 3.98, 48.76], [-11.01, 2.07, 48.62], [-5.37, 2.53, 48.11], [-5.48, 5.37, 48.11], [-11.75, 4.91, 48.62], [-6.86, 3.76, 46.63], [-9.94, 1.23, 46.62], [-3.99, 0.92, 46.63], [-0.92, 4.06, 46.62], [-9.64, 3.65, 46.68], [-7.39, 1.35, 46.6], [-1.21, 0.8, 46.69], [-3.46, 4.19, 46.61], [-5.58, 2.69, 44.85], [-11.22, 2.29, 44.85], [-11.55, 5.12, 44.83], [-5.27, 5.54, 44.84], [-3.94, 3.88, 44.56], [-0.95, 1.1, 44.56], [-9.89, 3.95, 44.56], [-6.92, 1.03, 44.56], [-2.44, 2.5, 44.39], [-8.41, 5.34, 44.37], [-8.4, 2.5, 44.15], [-2.45, 5.34, 44.15], [-6.94, 3.68, 42.5], [-9.86, 1.31, 42.51], [-3.87, 0.85, 42.5], [-1.01, 4.14, 42.51], [-10.29, 3.77, 42.5], [-6.52, 1.21, 42.5], [-0.58, 0.97, 42.5], [-4.31, 4.02, 42.5], [-8.41, 2.49, 40.86], [-2.45, 5.34, 40.86], [-2.45, 2.49, 40.61], [-8.4, 5.33, 40.63], [-0.95, 1.1, 40.44], [-3.94, 3.88, 40.44], [-6.92, 1.03, 40.44], [-9.89, 3.95, 40.44], [-11.22, 2.29, 40.16], [-5.59, 2.7, 40.16], [-5.26, 5.54, 40.17], [-11.55, 5.13, 40.17], [-6.86, 3.72, 38.37], [-9.94, 1.27, 38.37], [-3.94, 0.88, 38.37], [-0.94, 4.1, 38.37], [-9.52, 3.65, 38.37], [-7.29, 1.34, 38.37], [-1.33, 0.78, 38.37], [-3.57, 4.2, 38.37], [-5.58, 2.69, 36.58], [-11.22, 2.29, 36.58], [-11.55, 5.12, 36.57], [-5.27, 5.54, 36.57], [-3.94, 3.88, 36.3], [-0.95, 1.1, 36.3], [-9.89, 3.95, 36.3], [-6.92, 1.03, 36.3], [-2.44, 2.5, 36.13], [-8.41, 5.34, 36.1], [-8.4, 2.5, 35.88], [-2.45, 5.34, 35.88], [-6.94, 3.68, 34.23], [-9.86, 1.31, 34.24], [-3.87, 0.85, 34.24], [-1.01, 4.14, 34.24], [-10.29, 3.77, 34.24], [-6.52, 1.21, 34.24], [-0.58, 0.97, 34.24], [-4.31, 4.02, 34.24], [-8.41, 2.49, 32.59], [-2.45, 5.34, 32.59], [-2.52, 2.41, 32.16], [-8.4, 5.31, 32.39], [-0.89, 1.07, 32.15], [-3.95, 3.93, 32.21], [-6.93, 1.01, 32.18], [-9.89, 3.93, 32.16], [-11.24, 2.3, 31.86], [-5.59, 2.7, 31.84], [-5.28, 5.53, 32.04], [-11.58, 5.09, 31.96], [-6.88, 3.68, 30.08], [-9.88, 1.24, 29.65], [-3.81, 1.14, 30.31], [-0.62, 4.01, 29.98], [-9.75, 3.83, 30.03], [-7.18, 1.17, 30.09], [-1.28, 0.72, 30.06], [-3.62, 4.34, 30.15], [-5.46, 2.63, 28.55], [-11.42, 2.4, 28.13], [-11.42, 5.31, 28.11], [-5.29, 5.34, 27.72], [-3.84, 3.92, 28.27], [-1.1, 1.06, 28.03], [-9.78, 3.96, 27.93], [-6.77, 1.08, 28.06], [-2.7, 2.26, 28.35], [-8.3, 5.36, 27.68], [-8.45, 2.4, 27.95], [-2.35, 5.06, 27.37]], "largest_force_eV_per_A": 0.051}, "notes_on_the_results": {"warnings": ["BaTiO₃'s bare levels, and so the dipole, are those of its partly filled plane, and may be far from a real surface's. So may the line-up, where the crystals hardly bond.", "The joined cell has rearranged, moving an atom of O in BaTiO₃ by 2.6 Å, and another search could end elsewhere."]}, "run_times": ["structure search with the learned potential PET-MAD and D3 (225 atoms): 937 s on 16 vCPUs (AMD EPYC).", "r²SCAN+rVV10 potentials and edges of a bulk crystal in our DFT code, 2 runs (5 to 40 atoms): 16 to 17 s each on 16 vCPUs (Intel Xeon).", "HSE06 band edges of a bulk crystal in our DFT code (5 atoms): 19 s on 16 vCPUs (Intel Xeon).", "HSE06 band edges of a bulk crystal in our DFT code (40 atoms): 50 s on 60 vCPUs (AMD EPYC).", "r²SCAN+rVV10 relaxation of a slab in our DFT code, 7 runs (105 to 225 atoms): 88 to 3,298 s each on 16 vCPUs (AMD EPYC, Intel Xeon).", "r²SCAN+rVV10 single point of a slab in our DFT code, 7 runs (105 to 225 atoms): 50 to 666 s each on 16 vCPUs (AMD EPYC, Intel Xeon)."]}